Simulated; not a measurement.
{"material": "amorphous Si₄₉Y₄₂Ti₉ oxynitride with 14% N", "family": "silicate, aluminate and oxynitride glasses", "design": {"Al": 0, "Mg": 0, "Sr": 0, "La": 0, "Y": 42, "Sc": 0, "Ta": 0, "Ti": 9, "nitrogen": 14}, "nominal_atomic_percent": {"Si": 18.33, "Y": 15.71, "Ti": 3.37, "O": 53.83, "N": 8.76}, "method": "One small cell of this glass, which a learned potential quenched from the melt. r²SCAN in the DFT code relaxed the atoms without spin, in a cell whose volume the potential had set, and HSE06 was run on the result. A gap lies between a cell's highest filled and lowest empty levels at Γ, so tail and defect states count. The formation energy is from the elements' crystals and O₂ and N₂ molecules, with no correction. The quench is many orders of magnitude faster than any real melt's, and the glass has no hydrogen or pores, so a deposited film may be denser or lighter. This composition may crystallise, unmix or lose nitrogen when it is really melted.", "check_against_measurements": "None of these values has been checked against measurements.", "atoms_in_the_cell": {"N": 7, "O": 43, "Si": 14, "Ti": 3, "Y": 13}, "shows_crystalline_order": false, "formation_energy_ev_per_atom": -3.041, "r2scan_gap_ev": 3.185, "hse06_gap_ev": 4.348, "relaxation": {"converged": true, "steps": 10, "energy_change_ev": -0.172, "largest_force_left_ev_per_angstrom": 0.048}, "structure_from_the_learned_potential": {"cubic_cell_side_angstrom": 10.202, "positions_angstrom": {"N": [[4.395, 6.695, 10.07], [9.075, 3.425, 4.487], [0.496, 1.102, 4.53], [4.479, 2.201, 7.602], [3.387, 1.96, 4.79], [2.73, 5.696, 8.097], [1.973, 3.305, 6.788]], "O": [[8.243, 0.915, 3.455], [2.434, 3.732, 2.434], [4.269, 1.362, 10.1], [5.048, 8.698, 8.499], [8.731, 6.652, 10.198], [3.157, 1.201, 2.274], [8.835, 9.642, 9.538], [2.295, 9.877, 6.529], [9.87, 5.154, 2.006], [7.246, 2.631, 7.94], [8.515, 8.128, 5.716], [6.13, 7.796, 6.147], [1.334, 8.571, 4.466], [9.203, 4.671, 6.733], [9.886, 7.214, 7.982], [9.948, 2.223, 2.011], [6.305, 2.285, 5.45], [3.483, 7.038, 5.743], [6.528, 8.499, 0.447], [2.585, 3.216, 9.397], [5.027, 3.952, 9.918], [4.85, 3.325, 2.949], [7.24, 1.642, 0.251], [5.626, 6.608, 4.158], [4.174, 9.072, 4.213], [3.348, 6.689, 3.059], [4.554, 4.322, 5.935], [5.655, 0.496, 2.206], [1.746, 6.368, 0.562], [9.59, 0.438, 7.235], [7.209, 6.26, 7.988], [3.956, 9.279, 0.672], [1.115, 0.156, 9.383], [0.443, 4.489, 8.923], [7.881, 5.87, 4.742], [6.744, 5.104, 2.137], [8.212, 4.156, 9.912], [6.407, 0.256, 6.868], [9.978, 8.408, 2.089], [7.204, 8.636, 3.7], [0.385, 5.956, 4.851], [9.508, 2.095, 9.189], [2.228, 8.072, 8.841]], "Si": [[7.125, 7.435, 4.875], [7.932, 2.621, 9.438], [4.157, 7.419, 4.298], [3.384, 2.613, 3.182], [1.886, 4.249, 8.191], [9.86, 0.516, 8.819], [9.284, 5.01, 5.115], [2.791, 6.657, 9.504], [9.534, 2.029, 3.556], [3.565, 3.008, 6.2], [6.127, 1.841, 7.017], [4.205, 2.784, 9.252], [4.314, 0.537, 1.341], [5.062, 8.24, 10.086]], "Ti": [[8.265, 5.36, 1.189], [8.886, 5.726, 8.381], [2.164, 0.164, 4.808]], "Y": [[1.154, 6.737, 2.872], [4.936, 6.226, 7.309], [6.321, 4.208, 4.321], [4.584, 5.153, 1.562], [7.466, 8.654, 7.695], [5.935, 0.215, 4.429], [3.188, 10.056, 8.5], [0.232, 8.099, 10.103], [10.089, 2.452, 6.427], [1.467, 7.464, 6.522], [0.845, 3.608, 0.856], [9.456, 9.283, 4.12], [7.666, 10.081, 1.37]]}}, "structure_relaxed_by_dft": {"cubic_cell_side_angstrom": 10.202, "positions_angstrom": {"N": [[4.404, 6.762, 9.974], [9.123, 3.38, 4.492], [0.485, 1.05, 4.525], [4.486, 2.2, 7.588], [3.343, 2.0, 4.786], [2.703, 5.718, 8.087], [1.949, 3.298, 6.828]], "O": [[8.224, 0.848, 3.522], [2.315, 3.75, 2.48], [4.271, 1.401, 10.108], [5.041, 8.86, 8.542], [8.754, 6.642, 0.011], [3.123, 1.271, 2.265], [8.831, 9.652, 9.63], [2.265, 9.948, 6.545], [9.875, 5.035, 1.944], [7.25, 2.628, 7.886], [8.562, 8.068, 5.701], [6.178, 7.815, 6.184], [1.393, 8.562, 4.488], [9.261, 4.66, 6.742], [9.866, 7.245, 8.008], [9.865, 2.081, 1.998], [6.259, 2.305, 5.418], [3.494, 7.051, 5.746], [6.484, 8.512, 0.544], [2.624, 3.25, 9.413], [5.092, 3.971, 9.862], [4.774, 3.429, 2.925], [7.169, 1.663, 0.197], [5.637, 6.595, 4.214], [4.194, 9.066, 4.216], [3.414, 6.686, 3.031], [4.535, 4.341, 5.961], [5.631, 0.55, 2.223], [1.779, 6.449, 0.55], [9.521, 0.332, 7.284], [7.251, 6.265, 7.978], [3.921, 9.323, 0.699], [1.099, 0.196, 9.413], [0.452, 4.486, 8.977], [7.868, 5.817, 4.766], [6.78, 5.15, 2.107], [8.174, 4.154, 9.86], [6.47, 0.273, 6.798], [10.062, 8.261, 2.123], [7.229, 8.578, 3.708], [0.357, 5.945, 4.82], [9.473, 2.083, 9.166], [2.216, 8.117, 8.798]], "Si": [[7.136, 7.395, 4.895], [7.896, 2.618, 9.392], [4.17, 7.418, 4.293], [3.337, 2.675, 3.197], [1.877, 4.262, 8.221], [9.828, 0.498, 8.854], [9.283, 4.971, 5.118], [2.785, 6.706, 9.471], [9.497, 1.973, 3.571], [3.53, 3.015, 6.204], [6.128, 1.842, 6.974], [4.231, 2.807, 9.241], [4.286, 0.583, 1.356], [5.054, 8.315, 10.088]], "Ti": [[8.303, 5.325, 1.136], [8.903, 5.725, 8.368], [2.158, 0.147, 4.821]], "Y": [[1.217, 6.588, 2.844], [4.931, 6.25, 7.332], [6.238, 4.225, 4.339], [4.686, 5.226, 1.485], [7.622, 8.686, 7.623], [5.988, 0.152, 4.449], [3.182, 10.119, 8.517], [0.256, 8.113, 10.151], [10.089, 2.404, 6.446], [1.475, 7.451, 6.518], [0.827, 3.441, 0.857], [9.494, 9.193, 4.083], [7.613, 10.137, 1.372]]}}, "run_times": ["a learned potential's quench at 7 K/ps in LAMMPS, 4 melts to a run, 4 runs (398 to 401 atoms): 3,681 to 4,680 s each on 4 vCPUs (AMD EPYC).", "a learned potential's quench of 6 small cells in LAMMPS (83 atoms): 289 s on 4 vCPUs (AMD EPYC).", "r²SCAN relaxation, 6 runs (78 to 83 atoms): 34 to 93 s each on 16 vCPUs (AMD EPYC, Intel Xeon).", "r²SCAN single point, 6 runs (78 to 83 atoms): 7 to 11 s each on 16 vCPUs (AMD EPYC, Intel Xeon).", "HSE06 single point, 6 runs (78 to 83 atoms): 17 to 22 s each on 16 vCPUs (AMD EPYC)."]}